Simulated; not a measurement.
{"material": "amorphous Si₅₈Y₄₂ oxynitride with 9% N", "family": "silicate, aluminate and oxynitride glasses", "design": {"Al": 0, "Mg": 0, "Sr": 0, "La": 0, "Y": 42, "Sc": 0, "Ta": 0, "Ti": 0, "nitrogen": 9}, "nominal_atomic_percent": {"Si": 21.38, "Y": 15.48, "O": 57.46, "N": 5.68}, "method": "One small cell of this glass, which a learned potential quenched from the melt. r²SCAN in the DFT code relaxed the atoms without spin, in a cell whose volume the potential had set, and HSE06 was run on the result. A gap lies between a cell's highest filled and lowest empty levels at Γ, so tail and defect states count. The formation energy is from the elements' crystals and O₂ and N₂ molecules, with no correction. The quench is many orders of magnitude faster than any real melt's, and the glass has no hydrogen or pores, so a deposited film may be denser or lighter. This composition may crystallise, unmix or lose nitrogen when it is really melted.", "check_against_measurements": "None of these values has been checked against measurements.", "atoms_in_the_cell": {"N": 4, "O": 46, "Si": 17, "Y": 12}, "shows_crystalline_order": false, "formation_energy_ev_per_atom": -3.1, "r2scan_gap_ev": 4.137, "hse06_gap_ev": 5.056, "relaxation": {"converged": true, "steps": 9, "energy_change_ev": -0.16, "largest_force_left_ev_per_angstrom": 0.049}, "structure_from_the_learned_potential": {"cubic_cell_side_angstrom": 10.221, "positions_angstrom": {"N": [[0.012, 7.671, 3.904], [8.635, 2.158, 7.165], [6.887, 1.527, 2.824], [4.315, 2.668, 4.031]], "O": [[7.632, 7.972, 8.528], [4.859, 9.167, 6.295], [9.334, 2.482, 2.091], [8.937, 9.793, 6.045], [7.225, 9.95, 0.597], [8.738, 1.944, 4.657], [4.839, 3.668, 1.525], [5.665, 8.094, 10.207], [4.82, 0.667, 1.38], [6.418, 10.099, 8.28], [2.304, 3.791, 2.34], [1.145, 4.868, 4.885], [7.287, 6.552, 5.952], [4.27, 1.497, 7.417], [0.686, 3.561, 7.27], [1.06, 8.244, 7.673], [6.816, 3.78, 4.44], [4.167, 9.999, 3.875], [1.629, 6.992, 1.15], [10.132, 6.009, 7.028], [9.741, 5.468, 1.699], [10.095, 6.593, 9.479], [9.335, 0.016, 2.965], [8.818, 4.09, 9.047], [4.325, 6.081, 0.828], [2.297, 6.026, 8.428], [0.71, 1.187, 5.69], [0.309, 2.145, 9.472], [3.773, 8.529, 1.867], [6.694, 3.971, 6.965], [6.719, 2.21, 0.139], [5.291, 7.584, 4.408], [7.679, 8.163, 3.314], [4.025, 4.161, 9.202], [4.874, 6.164, 7.604], [2.29, 0.601, 2.019], [3.474, 4.291, 6.583], [6.418, 4.919, 9.899], [2.706, 10.217, 6.252], [3.59, 9.437, 8.723], [7.081, 5.592, 2.414], [9.424, 8.136, 1.297], [8.922, 4.313, 5.599], [4.01, 5.326, 3.561], [6.493, 1.772, 5.632], [2.746, 7.855, 4.832]], "Si": [[8.586, 1.446, 3.089], [3.646, 5.154, 7.93], [9.21, 8.585, 2.886], [6.761, 9.022, 9.482], [0.817, 6.767, 8.167], [9.728, 2.933, 8.338], [0.21, 4.656, 6.146], [5.958, 2.323, 4.137], [4.917, 4.712, 0.266], [0.044, 6.785, 0.886], [7.667, 3.15, 5.849], [3.692, 10.1, 2.284], [3.851, 3.827, 2.86], [3.897, 10.119, 7.334], [4.157, 8.664, 4.834], [9.37, 1.134, 5.989], [6.388, 1.034, 1.216]], "Y": [[3.386, 7.791, 10.04], [0.949, 9.0, 5.663], [7.54, 5.76, 8.133], [7.982, 4.087, 1.058], [6.248, 2.075, 8.172], [5.813, 7.326, 2.161], [8.466, 6.056, 4.016], [7.074, 8.68, 6.402], [2.758, 2.263, 5.849], [5.289, 5.427, 5.434], [1.168, 2.246, 1.266], [1.907, 6.273, 3.329]]}}, "structure_relaxed_by_dft": {"cubic_cell_side_angstrom": 10.221, "positions_angstrom": {"N": [[0.035, 7.717, 3.865], [8.642, 2.159, 7.165], [6.874, 1.488, 2.843], [4.314, 2.649, 4.055]], "O": [[7.626, 7.975, 8.567], [4.868, 9.144, 6.328], [9.308, 2.508, 2.1], [8.949, 9.812, 6.009], [7.227, 9.927, 0.628], [8.753, 1.962, 4.647], [4.819, 3.649, 1.533], [5.643, 8.089, 10.212], [4.816, 0.598, 1.403], [6.422, 10.105, 8.322], [2.296, 3.663, 2.315], [1.079, 4.875, 4.791], [7.294, 6.594, 5.967], [4.278, 1.492, 7.434], [0.677, 3.588, 7.226], [1.064, 8.297, 7.689], [6.811, 3.736, 4.444], [4.22, 9.975, 3.907], [1.627, 6.936, 1.173], [0.019, 6.069, 6.935], [9.637, 5.524, 1.628], [10.156, 6.588, 9.437], [9.348, 0.039, 2.927], [8.776, 4.133, 8.983], [4.306, 6.075, 0.842], [2.371, 6.107, 8.401], [0.713, 1.211, 5.682], [0.317, 2.216, 9.458], [3.726, 8.485, 1.954], [6.653, 3.947, 6.947], [6.693, 2.176, 0.168], [5.296, 7.544, 4.406], [7.719, 8.141, 3.19], [3.996, 4.168, 9.206], [4.955, 6.112, 7.604], [2.289, 0.559, 2.095], [3.468, 4.313, 6.574], [6.381, 4.895, 9.927], [2.714, 0.035, 6.247], [3.583, 9.428, 8.723], [7.045, 5.555, 2.467], [9.507, 8.184, 1.238], [8.894, 4.35, 5.628], [3.971, 5.278, 3.554], [6.502, 1.72, 5.642], [2.771, 7.874, 4.892]], "Si": [[8.576, 1.451, 3.083], [3.674, 5.165, 7.926], [9.25, 8.606, 2.821], [6.752, 9.022, 9.515], [0.864, 6.799, 8.125], [9.725, 2.986, 8.316], [0.21, 4.682, 6.097], [5.953, 2.276, 4.162], [4.871, 4.701, 0.284], [0.058, 6.793, 0.838], [7.668, 3.148, 5.851], [3.698, 10.062, 2.338], [3.821, 3.783, 2.861], [3.887, 10.115, 7.345], [4.197, 8.641, 4.864], [9.374, 1.15, 5.981], [6.376, 0.996, 1.237]], "Y": [[3.377, 7.814, 10.094], [0.954, 9.031, 5.67], [7.402, 5.758, 8.111], [7.966, 4.106, 1.052], [6.247, 2.081, 8.207], [5.818, 7.309, 2.167], [8.504, 6.112, 3.997], [7.099, 8.733, 6.472], [2.756, 2.26, 5.876], [5.294, 5.382, 5.408], [1.144, 2.162, 1.275], [1.947, 6.39, 3.339]]}}, "run_times": ["a learned potential's quench at 7 K/ps in LAMMPS, 4 melts to a run, 4 runs (399 to 404 atoms): 3,385 to 3,523 s each on 4 vCPUs (AMD EPYC, Intel Xeon).", "a learned potential's quench of 6 small cells in LAMMPS (79 atoms): 182 s on 4 vCPUs (Intel Xeon).", "r²SCAN relaxation, 6 runs (79 to 81 atoms): 18 to 198 s each on 16 vCPUs (AMD EPYC, Intel Xeon).", "r²SCAN single point, 6 runs (79 to 81 atoms): 7 to 10 s each on 16 vCPUs (AMD EPYC).", "HSE06 single point, 6 runs (79 to 81 atoms): 10 to 43 s each on 16 vCPUs (AMD EPYC, Intel Xeon)."]}